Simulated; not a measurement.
{"formula": "Au2F5", "space_group": "P-1", "property": "magnetic ground state among collinear orders", "method": {"name": "r²SCAN", "program": "dft", "known_error": "On insulators without a U in our tests, it told rightly whether a magnet has a net moment or is an antiferromagnet in 124 of 135, missed measured ordered moments by 0.4 μB on average, and gave an order to 9 of 22 that really have none. Its competing phases and elements may have used any of our builds. Put on one zero, their energies agreed within 0.13 meV per atom in nine of ten, but about one magnetic run in fifty ended in another state."}, "notes": ["The moments are spins alone, and a site's is that within a sphere whose radius is about 0.4 of its atom's shortest bond.", "A label such as Au3 counts that element's sites, in the structure's order.", "The values with spin–orbit coupling rest on a further run, with no atom moved and the spins started along c. All the others leave it out."], "caution": "Some of these results are doubtful; see the notes after them.", "structure": {"cell": {"a": 5.16, "b": 7.673, "c": 11.523, "alpha": 91.6, "beta": 91.29, "gamma": 68.69}, "sites": [["Au", "1a", 0, 0, 0], ["Au", "1b", 0, 0, 0.5], ["Au", "1c", 0, 0.5, 0], ["Au", "1g", 0, 0.5, 0.5], ["Au", "2i", 0.4301, 0.2298, 0.2304], ["Au", "2i", 0.4468, 0.7437, 0.2521], ["F", "2i", 0.032, 0.8237, 0.8732], ["F", "2i", 0.1095, 0.7434, 0.5568], ["F", "2i", 0.0685, 0.8957, 0.341], ["F", "2i", 0.1865, 0.7847, 0.099], ["F", "2i", 0.2083, 0.412, 0.8447], ["F", "2i", 0.3233, 0.3207, 0.5947], ["F", "2i", 0.311, 0.4577, 0.3243], ["F", "2i", 0.385, 0.3808, 0.0896], ["F", "2i", 0.5264, 0.9168, 0.6337], ["F", "2i", 0.4515, 0.996, 0.8646]], "relaxed_in": "r²SCAN", "starting_structure": "a guess, made by putting other elements into another crystal's structure, and relaxing or resizing it with learned potentials"}, "values": {"magnetic_order": "ferrimagnetic", "kind_of_order_is_decided_in_this_method": true, "net_moment_μB_per_formula_unit": 0.0, "site_moments_μB": {"Au3": 0.42, "Au4": 0.41, "Au6": -0.42, "F2": 0.05, "F3": -0.05, "F4": -0.05, "F8": 0.06}, "with_spin_orbit": {"sizes_of_spin_moments_μB": {"Au": {"from": 0.01, "to": 0.38}}}, "without_it_on_the_same_k_points": {"sizes_of_spin_moments_μB": {"Au": {"from": 0.01, "to": 0.42}}}, "list_of_orders": [{"order": "the ground state's order (spins opposed in all of the Au4–Au6 pairs at 3.98 Å, all of the Au3–Au6 pairs at 4.03 Å, all at 4.45 Å and all of the Au4–Au6 pairs at 6.07 Å)", "energy_meV_per_magnetic_atom": 0}, {"order": "spins opposed in all of the Au4–Au6 pairs at 3.98 Å, all of the Au3–Au6 pairs at 4.03 Å, all at 4.45 Å and none of the Au4–Au6 pairs at 6.07 Å", "energy_meV_per_magnetic_atom": 0.2}, {"order": "spins opposed in all of the Au4–Au6 pairs at 3.98 Å, all of the Au3–Au6 pairs at 4.03 Å, none at 4.45 Å and none of the Au4–Au6 pairs at 6.07 Å", "energy_meV_per_magnetic_atom": 0.5}]}, "ground_state": {"method": "r²SCAN", "program": "dft", "energy_above_hull_meV_per_atom": 21}, "notes_on_the_results": {"notes": ["By their coarse meshes of k-points, the list's energies can be several meV off.", "The lowest orders that were compared lie within 1 meV per magnetic atom of each other, so in this method the crystal would order only below about 10 K, if at all, unless other pairs of spins couple more strongly.", "The crystal's relaxation moved far from the starting structure.", "Its opposed Au moments are equal, as in an antiferromagnet, and it counts as ferrimagnetic only because no symmetry relates their sites. Spins are opposed in all of the Au4–Au6 pairs at 3.98 Å and in all of the Au3–Au6 pairs at 4.03 Å. The pairs that F bridges at over 140° are Au–F–Au at 3.98 Å (150°) and 4.03 Å (153°), all opposed.", "This is the lowest state found from 19 collinear starts. The list's distances and energies, per magnetic atom, are from rougher runs with fewer k-points, on the structure relaxed from parallel spins. Some spins of a parallel start turned over by themselves, so there is no relaxed parallel state to compare with. The list leaves out further states, from +0.7 up. The atoms that count as magnetic here are half of the Au.", "Without a U, the gap in r²SCAN of a compound with moments on an open d shell can be several times too narrow."]}}